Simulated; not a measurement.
{"formula": "AgSc(SeO3)2", "space_group": "Pnma", "property": "elastic stiffness", "method": {"name": "r²SCAN, from the stresses under small strains with the atoms relaxed, at 0 K", "program": "dft", "known_error": "In our tests of r²SCAN on semiconductors and insulators without moments, the bulk modulus was typically 6% from the measured one (167 crystals), and the shear modulus 4%, mostly too high (57)."}, "notes": ["The remaining notes are on the crystal's structure and ground state.", "r²SCAN puts Cu's and Ag's filled d levels too high, so such a compound's gap is typically 0.8 to 1.5 eV too narrow, and can close."], "caution": "Some of these results are doubtful; see the notes after them.", "values": {"bulk_modulus_GPa": null, "shear_modulus_GPa": null, "young_modulus_GPa": null, "poisson_ratio": null, "elastically_stable": null, "elastic_constants_GPa": null, "density_g_per_cm3": 4.71}, "structure": {"cell": {"a": 12.831, "b": 5.506, "c": 8.124}, "sites": [["Ag", "4c", 0.1179, 0.25, 0.0121], ["Sc", "4c", 0.4006, 0.25, 0.2021], ["Se", "4c", 0.2073, 0.25, 0.4946], ["Se", "4c", 0.4292, 0.25, 0.7821], ["O", "4c", 0.3348, 0.25, 0.4384], ["O", "4c", 0.4753, 0.25, 0.977], ["O", "8d", 0.0029, 0.5143, 0.1971], ["O", "8d", 0.2102, 0.0074, 0.6244]], "relaxed_in": "r²SCAN", "starting_structure": "a guess, made by putting other elements into another crystal's structure, and relaxing or resizing it with learned potentials"}, "ground_state": {"method": "r²SCAN", "program": "dft", "energy_above_hull_meV_per_atom": 0, "magnetic_order": "none"}, "notes_on_the_results": {"notes": ["A strain of about 1% moves atoms by up to 0.52 Å, and that cell ends about 6 meV per atom below the relaxed crystal. So the crystal is unstable, or only a small barrier keeps it from a lower structure, and there are no reliable elastic constants. Atoms of the site O4, counting that element's sites in the structure's order, move furthest, one of them roughly along [121], under the strain ε₃ = −1%, ε₆ = +1.5% (x along a and y in the plane of a and b).", "A linear fit to the stresses all the same gives, in GPa, C₁₁ = 66.2, C₁₂ = 38.7, C₁₃ = 34.2, C₂₂ = 161, C₂₃ = 34.3, C₃₃ = 65.9, C₄₄ = −65.3, C₅₅ = 34.6, C₆₆ = −9.7 (atoms relaxed under strains of about 1%, x along a and y in the plane of a and b). By those the crystal would be mechanically unstable, but such a fit can't show that it is. These numbers may be far off, and don't count as results.", "That fit includes the lower structure's stress, so its numbers aren't this crystal's."]}, "run_times": {"this_property": ["r²SCAN relaxation in a fixed cell for the elastic constants, 6 runs (40 atoms, 36 k-points): from 56 s (6 steps) to 2.9 min (10 steps) on 16 vCPUs (Intel Xeon), summing to 11 min."]}}